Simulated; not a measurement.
{"series": "Core-level shifts of the host's atoms around an interstitial guest in zinc-blende AlAs", "what_changes": "the guest and the charge, and with them at times the shape or the kind of site", "about": "These values are gathered from the members' own records, and the series may have further members that aren't given here. A pair of members is compared in the methods that have both. The methods disagree on it if two put it in opposite orders, each by more than any stated margin, and it's otherwise too close to tell if one is within that margin. Signs are counted likewise. A percentage is null where the mean size is within the margin. Agreement between methods doesn't show that they're right.", "quantities": [{"quantity": "the As 3d shift of any As that is bonded to H, or else of the defect's own As, or else of the one whose bonds it changes most, or if our count of bonds finds none, of the one within 5.5 Å that has the largest initial-state shift, against its own site in the perfect crystal (or, if it's on none, the mean of the sites), in eV", "methods_and_checks": ["Each is a ΔSCF shift in VASP, with a whole core hole, on r²SCAN's structure in a cell of 216 sites, and is positive for a higher binding energy. A small v is a vacancy. This method missed its lab check: r²SCAN's shifts of hosts' atoms were a mean 56% off those measured for the same bonds at surfaces, at interfaces and in films, mostly too large at charged defects and too small at neutral ones, and its shifts of guests were 89% off. That of Si–H in silicon had the wrong sign, and no metal's line was checked. This PAW file for As freezes the shallow 3d shell that holds the hole, which can put its shifts off, above all beside O or F. With one k-point, atoms that should be alike beside a deep defect in silicon can differ in their places and shifts, and the most shifted of them is the one given. This host has shown the same error."], "members": [{"member": "H_i(+1)", "note": "The As is on or near a site of its own, 1.5 Å from the nearest part of the defect, and has 1 H at 1.54 Å and 3 Al at 2.48 Å.", "r²SCAN": 1.23, "HSE06": 1.26, "PBEsol": 1.07}, {"member": "H_i(-1)", "note": "The As is on or near a site of its own, 2.8 Å from the nearest part of the defect, and has 4 Al at 2.41 to 2.44 Å. It was chosen for its initial-state shift.", "r²SCAN": -0.59, "HSE06": -0.59, "PBEsol": -0.53}], "agreement": {"margin": 0.1, "all methods": {"on_each_member's_sign": {"agree": 2, "disagree": 0}, "on_each_pair's_order": {"agree": 1, "disagree": 0}}, "HSE06 against r²SCAN": {"on_each_member's_sign": {"agree": 2, "disagree": 0}, "on_each_pair's_order": {"agree": 1, "disagree": 0}, "mean_difference": 0.015, "mean_absolute_difference_as_percent_of_the_mean_size": 1.6, "mean_absolute_difference_in_changes_between_members_as_percent_of_their_mean_size": 1.6}, "PBEsol against r²SCAN": {"on_each_member's_sign": {"agree": 2, "disagree": 0}, "on_each_pair's_order": {"agree": 1, "disagree": 0}, "mean_difference": -0.05, "mean_absolute_difference_as_percent_of_the_mean_size": 12.1, "mean_absolute_difference_in_changes_between_members_as_percent_of_their_mean_size": 12.1}}}, {"quantity": "the Al 2p shift of the defect's own Al, or else of the one whose bonds it changes most, or if our count of bonds finds none, of the one within 5.5 Å that has the largest initial-state shift, against its own site in the perfect crystal (or, if it's on none, the mean of the sites), in eV", "methods_and_checks": ["Each is a ΔSCF shift in VASP, with a whole core hole, on r²SCAN's structure in a cell of 216 sites, and is positive for a higher binding energy. A small v is a vacancy. This method missed its lab check: r²SCAN's shifts of hosts' atoms were a mean 56% off those measured for the same bonds at surfaces, at interfaces and in films, mostly too large at charged defects and too small at neutral ones, and its shifts of guests were 89% off. That of Si–H in silicon had the wrong sign, and no metal's line was checked. In our tests on a few gas molecules, the frozen core of this PAW file for Al put two Al 2p shifts a mean 0.15 eV (12%) off all-electron ΔSCF's in PySCF. With one k-point, atoms that should be alike beside a deep defect in silicon can differ in their places and shifts, and the most shifted of them is the one given. This host has shown the same error."], "members": [{"member": "H_i(+1)", "note": "The Al is on or near a site of its own, 1.8 Å from the nearest part of the defect, and has 1 H at 1.84 Å and 3 As at 2.40 Å.", "r²SCAN": 0.82, "HSE06": 0.87, "PBEsol": 0.74}, {"member": "H_i(-1)", "note": "The Al is on or near a site of its own, 1.9 Å from the nearest part of the defect, and has 1 H at 1.86 Å and 4 As at 2.44 to 2.70 Å.", "r²SCAN": -0.44, "HSE06": -0.43, "PBEsol": -0.43}], "agreement": {"margin": 0.1, "all methods": {"on_each_member's_sign": {"agree": 2, "disagree": 0}, "on_each_pair's_order": {"agree": 1, "disagree": 0}}, "HSE06 against r²SCAN": {"on_each_member's_sign": {"agree": 2, "disagree": 0}, "on_each_pair's_order": {"agree": 1, "disagree": 0}, "mean_difference": 0.03, "mean_absolute_difference_as_percent_of_the_mean_size": 4.8, "mean_absolute_difference_in_changes_between_members_as_percent_of_their_mean_size": 3.2}, "PBEsol against r²SCAN": {"on_each_member's_sign": {"agree": 2, "disagree": 0}, "on_each_pair's_order": {"agree": 1, "disagree": 0}, "mean_difference": -0.035, "mean_absolute_difference_as_percent_of_the_mean_size": 7.1, "mean_absolute_difference_in_changes_between_members_as_percent_of_their_mean_size": 7.1}}}]}